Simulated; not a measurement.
{"formula": "KBeScF6", "space_group": "P2_1/m", "property": "effective masses", "method": {"name": "r²SCAN without spin–orbit coupling or phonons, as the bare bands' conductivity masses, averaged over each edge's carriers at 300 K", "program": "The DFT code and BoltzTraP2 26.3.1"}, "notes": ["A carrier's mass is the harmonic mean over directions.", "The distance to the next band is the least at one k-point, among the states within 0.1 eV of the edge.", "A density-of-states mass gives the effective density of states at 300 K, and can lie under the conductivity mass where a band isn't parabolic.", "Values are capped at 50 mₑ. A heavier mass is only rough, and the interpolation's noise can make it far too light.", "Coordinates of k are in the reciprocal axes of the conventional cell.", "The remaining notes are on the crystal's structure and ground state.", "The gap of a halide in r²SCAN is typically 25 to 35% too narrow, by our tests."], "caution": "Some of these results are doubtful; see the notes after them.", "values": {"electron_mass_mₑ": 8.8, "electron_masses_by_direction_mₑ": {"along b": 3.2, "at 7° from the normal to the ab plane": 49, "at 7° from a": "over 50"}, "electron_density_of_states_mass_mₑ": 11, "effective_density_of_conduction_states_at_300_K_per_cm3": 9.4e+20, "conduction_bottom_at": "zone-boundary point k = (0.5, 0, −0.5)", "distance_to_the_next_conduction_band_eV": 0.21, "hole_mass_mₑ": 9.8, "hole_masses_by_direction_mₑ": {"at 16° from c": 7.0, "along b": 9.8, "at 16° from the normal to the bc plane": 16}, "hole_density_of_states_mass_mₑ": 7.7, "effective_density_of_valence_states_at_300_K_per_cm3": 5.3e+20, "valence_top_at": "zone-boundary point k = (0.5, 0, −0.5)", "distance_to_the_next_valence_band_eV": 0.0}, "structure": {"cell": {"a": 6.322, "b": 5.476, "c": 6.654, "beta": 113.23}, "sites": [["K", "2e", 0.0648, 0.25, 0.2033], ["Be", "2e", 0.7666, 0.25, 0.54], ["Sc", "2e", 0.3954, 0.25, 0.8256], ["F", "2e", 0.5536, 0.25, 0.5942], ["F", "2e", 0.988, 0.25, 0.752], ["F", "4f", 0.2315, 0.5226, 0.6002], ["F", "4f", 0.3321, 0.4992, 0.0387]], "relaxed_in": "r²SCAN", "starting_structure": "a guess, made by putting other elements into another crystal's structure, and relaxing or resizing it with learned potentials"}, "ground_state": {"method": "r²SCAN", "program": "dft", "energy_above_hull_meV_per_atom": 0, "magnetic_order": "none"}, "notes_on_the_results": {"notes": ["Electrons, whose edge lies at the zone-boundary point k = (0.5, 0, −0.5): 3.16 mₑ along b, 48.8 at 7° from the normal to the ab plane and 170 at 7° from a, with a harmonic mean of 8.76. Their density-of-states mass, with all bands and valleys, is 11.2 mₑ. At the edge's own wavevector, the next band lies 0.34 eV higher. Among the states within 0.1 eV of the edge, that vertical distance falls to about 0.21 eV."], "on_the_method": {"known_error": "We have no test on bands as narrow as its electrons' and holes', whose masses depend strongly on the functional, and whose real carriers often hop as small polarons."}}, "run_times": {"this_property": ["r²SCAN single point with band energies, 4 runs (18 atoms, 60 k-points): from 10 s (bands at 78 k-points) to 29 s (bands at 320 k-points) on 16 vCPUs (Intel Xeon), summing to 73 s.", "BoltzTraP2, band interpolation and Boltzmann transport (18 atoms, 11 bands, 330 irreducible k-points): 4 s on 4 vCPUs (AMD EPYC).", "Together these used 20 vCPU-minutes."]}}